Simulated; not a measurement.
{"series": "Ordered monolayers: R = biphenyl-4-yl; bare rutile TiO₂(110); 5.23 molecules per nm²", "what_changes": "the head", "about": "These values are gathered from the members' own records, and the series may have further members that aren't given here. A pair of members is compared in the methods that have both. The methods disagree on it if two put it in opposite orders, each by more than any stated margin, and it's otherwise too close to tell if one is within that margin. Signs are counted likewise. A percentage is null where the mean size is within the margin. Agreement between methods doesn't show that they're right.", "quantities": [{"quantity": "the energy of the equation, per molecule, in eV", "methods_and_checks": ["Plane-wave PAW DFT in VASP 6.6.1, at 0 K with no vibrations. rev-vdW-DF2 relaxed the structures, and r²SCAN+rVV10, optB88-vdW and BEEF-vdW are single points on those. These calculations missed our marks against measured monolayers, as their changes of work function are off by 69 to 87%, mostly too negative, and their energies are unchecked. A second, harder search of 55 random layers found a packing over 0.1 eV lower for 3 of them, by up to 0.3 eV (16%). It moved their changes of work function, which depend strongly on the packing, by about 0.14 eV (12%) on average, and by up to 1.6 eV."], "members": [{"member": "R–COOH → RCOO* + H*", "note": "Not every molecule has a bond to the face, going by distances. Protons moved as it relaxed. In each cell the molecules have given 1 to the face, where by the equation they give 2. The values are of the relaxed structure.", "rev-vdW-DF2": -2.01, "r²SCAN+rVV10": -2.2, "optB88-vdW": -2.4, "BEEF-vdW": -1.31}, {"member": "R–PO(OH)₂ → RPO₃H* + H*", "note": "Not every molecule has a bond to the face, going by distances. Protons moved as it relaxed. In each cell the molecules have given 1 to the face, where by the equation they give 2. The values are of the relaxed structure.", "rev-vdW-DF2": -2.32, "r²SCAN+rVV10": -2.6, "optB88-vdW": -2.75, "BEEF-vdW": -1.25}, {"member": "R–SH → RS* + H*", "note": "Not every molecule has a bond to the face, going by distances. Protons moved as it relaxed. In each cell the molecules have given 1 to the face, where by the equation they give 2. The values are of the relaxed structure. The layer closes the slab's gap, so electrons pass between the molecules and the slab. These functionals' gaps are too small, so the change of work function may be far off: for a thiol on SnO₂ that transfer made about 1 eV (40%) of it.", "rev-vdW-DF2": -1.03, "r²SCAN+rVV10": -1.16, "optB88-vdW": -1.37}]}, {"quantity": "the change of work function, in eV", "methods_and_checks": ["Plane-wave PAW DFT in VASP 6.6.1, at 0 K with no vibrations. rev-vdW-DF2 relaxed the structures, and r²SCAN+rVV10, optB88-vdW and BEEF-vdW are single points on those. These calculations missed our marks against measured monolayers, as their changes of work function are off by 69 to 87%, mostly too negative, and their energies are unchecked. A second, harder search of 55 random layers found a packing over 0.1 eV lower for 3 of them, by up to 0.3 eV (16%). It moved their changes of work function, which depend strongly on the packing, by about 0.14 eV (12%) on average, and by up to 1.6 eV."], "members": [{"member": "R–COOH → RCOO* + H*", "note": "Not every molecule has a bond to the face, going by distances. Protons moved as it relaxed. In each cell the molecules have given 1 to the face, where by the equation they give 2. The values are of the relaxed structure.", "rev-vdW-DF2": -2.5, "r²SCAN+rVV10": -2.55, "optB88-vdW": -2.51, "BEEF-vdW": -2.44}, {"member": "R–PO(OH)₂ → RPO₃H* + H*", "note": "Not every molecule has a bond to the face, going by distances. Protons moved as it relaxed. In each cell the molecules have given 1 to the face, where by the equation they give 2. The values are of the relaxed structure.", "rev-vdW-DF2": -1.79, "r²SCAN+rVV10": -1.8, "optB88-vdW": -1.79, "BEEF-vdW": -1.74}, {"member": "R–SH → RS* + H*", "note": "Not every molecule has a bond to the face, going by distances. Protons moved as it relaxed. In each cell the molecules have given 1 to the face, where by the equation they give 2. The values are of the relaxed structure. The layer closes the slab's gap, so electrons pass between the molecules and the slab. These functionals' gaps are too small, so the change of work function may be far off: for a thiol on SnO₂ that transfer made about 1 eV (40%) of it.", "rev-vdW-DF2": -0.88, "r²SCAN+rVV10": -0.71, "optB88-vdW": -0.89, "BEEF-vdW": -0.79}], "agreement": {"margin": 0.3, "all methods": {"on_each_member's_sign": {"agree": 3, "disagree": 0}, "on_each_pair's_order": {"agree": 3, "disagree": 0}}, "r²SCAN+rVV10 against rev-vdW-DF2": {"on_each_member's_sign": {"agree": 3, "disagree": 0}, "on_each_pair's_order": {"agree": 3, "disagree": 0}, "mean_difference": 0.0367, "mean_absolute_difference_as_percent_of_the_mean_size": 4.4, "mean_absolute_difference_in_changes_between_members_as_percent_of_their_mean_size": 13.6}, "optB88-vdW against rev-vdW-DF2": {"on_each_member's_sign": {"agree": 3, "disagree": 0}, "on_each_pair's_order": {"agree": 3, "disagree": 0}, "mean_difference": -0.00667, "mean_absolute_difference_as_percent_of_the_mean_size": 0.4, "mean_absolute_difference_in_changes_between_members_as_percent_of_their_mean_size": 0.6}, "BEEF-vdW against rev-vdW-DF2": {"on_each_member's_sign": {"agree": 3, "disagree": 0}, "on_each_pair's_order": {"agree": 3, "disagree": 0}, "mean_difference": 0.0667, "mean_absolute_difference_as_percent_of_the_mean_size": 3.9, "mean_absolute_difference_in_changes_between_members_as_percent_of_their_mean_size": 2.5}}}]}